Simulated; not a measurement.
{"series": "Pairs of an interstitial H with a defect on a site of O in quartz-type GeO2, at the charge +1", "what_changes": "the partner", "about": "These values are gathered from the members' own records, and the series may have further members that aren't given here. A pair of members is compared in the methods that have both. The methods disagree on it if two put it in opposite orders, each by more than any stated margin, and it's otherwise too close to tell if one is within that margin. Signs are counted likewise. A percentage is null where the mean size is within the margin. Agreement between methods doesn't show that they're right.", "quantities": [{"quantity": "the relaxation volume with the Fermi level tied to the conduction band's edge, in Å³", "methods_and_checks": ["Plane-wave PAW DFT, from supercells' stresses, with each method on its own lattice. Against measurements, and as a share of their mean size, HSE06 missed the volumes of 12 dopants in Si, Ge, GaAs and diamond by 20% on average, the pressure shifts of 16 levels in Si, Ge, GaAs and InP by 19%, and the traceless dipoles of 6 defects in Si and diamond by 26%, with every clear sign right. Most of those levels' shifts are largely the band's own. No other host was checked, and so no oxide or nitride."], "members": [{"member": "N on a site of O", "HSE06": 10.2, "DD-r²SCAN": 9.5, "r²SCAN": 7.6}, {"member": "a vacancy of O", "HSE06": -3.0, "DD-r²SCAN": -2.8, "r²SCAN": -3.3}], "agreement": {"margin": 0.7, "all methods": {"on_each_member's_sign": {"agree": 2, "disagree": 0}, "on_each_pair's_order": {"agree": 1, "disagree": 0}}, "DD-r²SCAN against HSE06": {"on_each_member's_sign": {"agree": 2, "disagree": 0}, "on_each_pair's_order": {"agree": 1, "disagree": 0}, "mean_difference": -0.25, "mean_absolute_difference_as_percent_of_the_mean_size": 6.8, "mean_absolute_difference_in_changes_between_members_as_percent_of_their_mean_size": 6.8}, "r²SCAN against HSE06": {"on_each_member's_sign": {"agree": 2, "disagree": 0}, "on_each_pair's_order": {"agree": 1, "disagree": 0}, "mean_difference": -1.45, "mean_absolute_difference_as_percent_of_the_mean_size": 22.0, "mean_absolute_difference_in_changes_between_members_as_percent_of_their_mean_size": 17.4}}}]}